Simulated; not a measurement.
{"material": "Pm-3m LaSn₃(100) on P2₁3 RuGe(100)", "family": "metals on semiconductors and insulators", "design": {"substrate": "RuGe", "film": "LaSn3", "fit": 1}, "method": "One abrupt interface between two stoichiometric slabs in vacuum, at 0 K, with the film strained to the substrate. Indices are on the axes of each space group's standard setting. Each crystal was relaxed beforehand in r²SCAN+rVV10 in VASP. The learned potential PET-MAD ranked its faces and endings, and with D3 chose the arrangement, and but for magnetic metals and some other magnets set the film's thinning and inner displacements and each slab's far face, which DFT holds as they are. r²SCAN+rVV10 in our DFT code (PAW, 480 eV, dipole correction) relaxed up to 6 Å on each side of the interface, and the same atoms of each slab alone, for up to three pairs of endings. The values are those of the pair with the highest work of separation less the cost of its two cuts, which is the potential's less what the bare slabs gain in DFT. Band edges are those of the unstrained bulk crystals in HSE06, plus any spin–orbit shift from r²SCAN in VASP, lined up by the atoms' potentials in each slab's middle, and followed to the interface along any field there.", "check_against_measurements": {"summary": "The barriers were compared with published measurements on 249 pairs, whatever face was measured and with a pair's two barriers related by its measured gap, and were 0.45 eV off for electrons and 0.53 for holes (root mean square), with the largest misses on wide gaps. Their differences between two substrates under one metal beat predicting none, though for electrons only narrowly without the gaps of over 5 eV, but those between two metals on one substrate didn't: they were 0.44 eV off against 0.38, though 70% of those measured at 0.2 eV or more had the right sign. The works were compared with those of 62 pairs, mostly from liquid drops on ceramics or glass and then raised by 28% (the median by which the solid metals' calculated surface energies exceed their liquids' measured surface tensions), and were 0.76 J/m² too high on average, most of all on nitrides, SiC and diamond, and their differences were worse than predicting none (1.04 against 0.54 J/m²). The dipole is unchecked. Where two metals' barriers were calculated to differ by 0.65 eV or more, the measured difference was typically a third of that, so a ranking of metals is the calculation's, and may not hold in real contacts. The 25 electron barriers that were calculated at 0.6 eV or less, with 1.5 eV or more for holes, were 0.5 eV too low on average. About a fifth of the library was added after this comparison: most of its magnets, ordered alloys and semimetals, every crystal of over 24 atoms, and those with Pr, Nd or a noble gas. Eleven electron barriers with those metals, seven of them Cr's, were then 0.77 eV off, or 0.43 without Cr on BN, which was 2.2 eV too low. Three more were stopped unfinished.", "properties": {"electron barrier": {"bar": "missed, with an error in a change of substrate of 0.63 eV, against a bar of 0.40 and 1.31 for predicting no change", "least_change_taken_as_resolved": "0.65 eV"}, "hole barrier": {"bar": "missed, with an error in a change of substrate of 0.80 eV, against a bar of 0.40 and 1.71 for predicting no change", "least_change_taken_as_resolved": "0.8 eV"}}, "failed": {"a barrier's change between two metals on one substrate": "an error of 0.44 eV, against a bar of 0.40 and 0.38 for predicting no change", "work of separation": "an error in a change of 1.04 J/m², against a bar of 0.45 and 0.54 for predicting no change"}}, "known_limit": "Against measurements of liquid metals on crystals with a gap, this method's works of separation did worse than predicting no change. They are those of ideal, clean faces, and can be many times the measured ones, above all on diamond, SiC and nitrides.", "warnings": ["Nothing tests how far the two crystals would react in time, or whether this interface could be grown. Other faces, endings or oxygen contents can give very different values."], "caution": "Some of these results are doubtful; see the notes after them.", "substrate": {"formula": "RuGe", "space_group": "P2_13", "lattice_lengths_A": [4.843, 4.843, 4.843], "face": "(100)", "cells_in_the_ending": 1, "outer_planes_before_relaxing": "RuGe, RuGe at 1.1 Å, RuGe at 2.5 Å", "on_the_relaxed_bare_face": "each element's outermost atom lies at a depth of 0.0 Å for Ge and 0.1 Å for Ru", "hse06_gap_eV": 0.55, "r2scan_rvv10_gap_without_spin_orbit_coupling_eV": 0.19, "spin_orbit_coupling_included": true, "bare_ionisation_energy_eV": 4.9, "bare_electron_affinity_eV": 4.35}, "film": {"formula": "LaSn3", "space_group": "Pm-3m", "lattice_lengths_A": [4.781, 4.781, 4.781], "face": "(100)", "cells_in_the_ending": 1, "outer_planes_before_relaxing": "LaSn, Sn₂ at 2.4 Å", "on_the_relaxed_bare_face": "each element's outermost atom lies at a depth of 0.0 Å for Sn and 0.1 Å for La", "note": "The lattice lengths are the unstrained crystal's, and the bare levels the strained film's.", "bare_work_function_eV": 3.27}, "fit": "1 cell of LaSn₃(100) on 1 of RuGe(100), with [001] along [010], in 23.5 Å² and 52 atoms; the film is strained by +1.3% and +1.3% in the plane and −1.2% along its normal", "values": {"electron_barrier_eV": 0.35, "hole_barrier_eV": 0.2, "work_of_separation_J_per_m2": 2.75, "shortest_distance_across_A": 2.59, "interface_dipole_eV": -1.44}, "standard_errors": {"electron_barrier_eV": 0.2, "hole_barrier_eV": 0.2, "interface_dipole_eV": 0.2}, "definitions": {"electron_barrier_eV": "The substrate's conduction edge less the Fermi level.", "hole_barrier_eV": "The Fermi level less the substrate's valence edge.", "work_of_separation_J_per_m2": "The energy to part the interface into two relaxed slabs, with the film still strained.", "shortest_distance_across_A": "The shortest distance between an atom of the substrate and one of the film.", "interface_dipole_eV": "How far joining raises the film's levels against the substrate's, from where a common vacuum level puts them.", "standard_errors": "Rough allowances for tied endings, a field in a slab, charge in r²SCAN's bands or a semimetal's gap on the k-mesh. They aren't statistical, and leave out the method's own error."}, "search": ["the learned potential PET-MAD, with D3's dispersion, relaxed 32 placings of 2 pairs of endings, and has a work of separation of 2.70 J/m² for this one", "RuGe ends, before relaxing and in one cell of its face, in RuGe, RuGe at 1.1 Å, RuGe at 2.5 Å", "LaSn₃ ends, before relaxing and in one cell of its face, in LaSn, Sn₂ at 2.4 Å"], "other_endings": ["in the same DFT with LaSn₃ ending in Sn₂, LaSn at 2.4 Å, which ranks 0.34 J/m² behind: electron barrier 0.33 eV, hole barrier 0.22 eV, dipole −0.15 eV and work of separation 2.39 J/m², with a bare work function of 4.53 eV for LaSn₃ and Sn–Ru nearest across (its joined cell's furthest atom, of Sn, moved 0.32 Å; less sure, for states deep in a bare slab's gap)"], "bonding": "shortest distance across 2.59 Å (Sn–Ru, the film's atom first); contacts within 1.17 times their covalent radii and 0.7 Å of both atoms' shortest: Sn–Ru 4.3 per nm² at 2.59 Å, La–Ru 4.3 per nm² at 3.04 Å, La–Ge 12.8 per nm² at 3.13–3.51 Å", "structure": {"cell_A": [[4.843, 0.0, 0.0], [0.0, 4.843, 0.0], [0.0, 0.0, 50.4]], "symbols": "Ru Ge Ge Ru Ru Ge Ge Ru Ru Ge Ge Ru Ru Ge Ge Ru Ru Ge Ge Ru Ru Ge Ge Ru Ru Ge Ge Ru Ru Ge Ge Ru Ru Ge Ge Ru Ru Ge Ge Ru Sn Sn La Sn Sn Sn La Sn Sn Sn La Sn", "substrate_atoms": 40, "positions_from_the_learned_potential_A": [[1.58, 0.74, 6.94], [0.85, 3.15, 6.84], [3.99, 0.75, 7.57], [3.17, 3.1, 7.83], [0.63, 4.19, 9.15], [1.65, 1.68, 9.23], [3.21, 4.06, 10.1], [4.23, 1.8, 10.26], [1.81, 0.63, 11.49], [0.79, 3.21, 11.67], [4.05, 0.79, 12.51], [3.04, 3.04, 12.68], [0.62, 4.22, 13.92], [1.63, 1.63, 14.09], [3.21, 4.05, 14.93], [4.22, 1.8, 15.1], [1.8, 0.62, 16.34], [0.79, 3.21, 16.51], [4.05, 0.79, 17.35], [3.04, 3.04, 17.52], [0.62, 4.22, 18.76], [1.63, 1.63, 18.93], [3.21, 4.05, 19.77], [4.22, 1.8, 19.94], [1.8, 0.62, 21.19], [0.79, 3.21, 21.36], [4.05, 0.79, 22.19], [3.04, 3.04, 22.36], [0.62, 4.22, 23.61], [1.63, 1.63, 23.78], [3.21, 4.06, 24.62], [4.22, 1.8, 24.79], [1.81, 0.61, 26.03], [0.79, 3.19, 26.18], [4.08, 0.79, 27.06], [3.03, 3.05, 27.17], [0.73, 4.24, 28.45], [1.59, 1.74, 28.81], [3.24, 4.21, 29.35], [4.04, 1.81, 29.63], [3.51, 4.31, 43.56], [1.07, 1.93, 43.55], [1.08, 4.34, 40.97], [3.5, 1.92, 41.45], [3.5, 4.34, 38.74], [1.08, 1.92, 38.74], [1.08, 4.34, 36.38], [3.5, 1.92, 36.38], [3.47, 4.34, 34.01], [1.08, 1.93, 34.03], [0.96, 4.37, 31.48], [3.5, 1.91, 32.13]], "relaxed_positions_A": [[1.58, 0.74, 6.94], [0.85, 3.15, 6.84], [3.99, 0.75, 7.57], [3.17, 3.1, 7.83], [0.63, 4.19, 9.15], [1.65, 1.68, 9.23], [3.21, 4.06, 10.1], [4.23, 1.8, 10.26], [1.81, 0.63, 11.49], [0.79, 3.21, 11.67], [4.05, 0.79, 12.51], [3.04, 3.04, 12.68], [0.62, 4.22, 13.92], [1.63, 1.63, 14.09], [3.21, 4.05, 14.93], [4.22, 1.8, 15.1], [1.8, 0.62, 16.34], [0.79, 3.21, 16.51], [4.05, 0.79, 17.35], [3.04, 3.04, 17.52], [0.62, 4.22, 18.76], [1.63, 1.63, 18.93], [3.21, 4.05, 19.77], [4.22, 1.8, 19.94], [1.8, 0.62, 21.19], [0.79, 3.21, 21.36], [4.05, 0.79, 22.19], [3.04, 3.04, 22.36], [0.62, 4.22, 23.61], [1.63, 1.63, 23.78], [3.21, 4.05, 24.62], [4.22, 1.8, 24.78], [1.81, 0.63, 26.01], [0.79, 3.21, 26.19], [4.07, 0.8, 27.05], [3.03, 3.04, 27.17], [0.73, 4.25, 28.45], [1.6, 1.75, 28.85], [3.24, 4.23, 29.34], [4.06, 1.85, 29.65], [3.48, 4.32, 43.63], [1.04, 1.94, 43.62], [1.05, 4.35, 41.04], [3.47, 1.93, 41.52], [3.47, 4.35, 38.81], [1.05, 1.93, 38.81], [1.05, 4.35, 36.45], [3.47, 1.93, 36.45], [3.44, 4.33, 34.05], [1.05, 1.94, 34.05], [0.95, 4.37, 31.47], [3.48, 1.92, 32.17]], "largest_force_eV_per_A": 0.025}, "notes_on_the_results": {"warnings": ["Alone, the slab of RuGe has states deep in its gap, as a face that isn't fully reconstructed does. Its bare levels, the dipole and the work may therefore be far from a real surface's, and so may the line-up where the crystals hardly bond.", "The Fermi level has reached r²SCAN's own valence band, whose carriers hold it back, so the barriers are less sure. The edges are read just behind the relaxed atoms."]}, "run_times": ["structure search with the learned potential PET-MAD and D3 (52 atoms): 132 s on 16 vCPUs (AMD EPYC).", "r²SCAN+rVV10 potentials and edges of a bulk crystal in our DFT code (8 atoms): 8 s on 16 vCPUs (AMD EPYC).", "HSE06 band edges of a bulk crystal in our DFT code (8 atoms): 30 s on 16 vCPUs (Intel Xeon).", "r²SCAN+rVV10 relaxation of a slab in our DFT code, 5 runs (12 to 52 atoms): 36 to 250 s each on 16 vCPUs (Intel Xeon).", "r²SCAN+rVV10 single point of a slab in our DFT code, 5 runs (12 to 52 atoms): 25 to 353 s each on 16 vCPUs (Intel Xeon)."]}